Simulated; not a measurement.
{"property": "how strain changes a point defect's energies", "host": "zinc-blende CdTe", "formula": "CdTe", "defect": "an interstitial H", "symbol": "H_i", "method": "Plane-wave PAW DFT, in a supercell of 256 sites with one k-point away from Γ, Gaussian smearing of 0.01 eV and no symmetry, at 0 K and without vibrations, dispersion or spin–orbit coupling. Each charge starts from its own lowest site, structure and spin, which a search of many sites, rebonded shapes and random moves had found in r²SCAN and HSE06, without strain and with an older build. HSE06 relaxed the atoms to 0.005 eV/Å without strain, and to 0.01 at each strain of the series. DD-r²SCAN and r²SCAN each moved the atoms again, without strain. Each method has its own lattice and elastic constants, and its cutoff's middle is 510 eV in HSE06, 570 eV in DD-r²SCAN and 570 eV in r²SCAN. DD-r²SCAN is a dielectric-dependent global hybrid on r²SCAN, whose 13.3% of exact exchange is the inverse of r²SCAN's optical permittivity. Each relaxed cell was searched for lower electronic states. A strained one starts from the unstrained structure and magnetic order, so another form may come lower under strain. Dipoles come from the stress less the perfect supercell's, averaged over the defect's own symmetry. Charged formation energies have Kumagai and Oba's correction, with r²SCAN's static permittivity and its slope in the strain. Their dipoles take the band edge's own slope, in place of the program's estimated offset.", "known_error": "Against measurements, and as a share of their mean size, HSE06 missed the volumes of 12 dopants in Si, Ge, GaAs and diamond by 20% on average, the pressure shifts of 16 levels in Si, Ge, GaAs and InP by 19%, and the traceless dipoles of 6 defects in Si and diamond by 26%, with every clear sign right. Most of those levels' shifts are largely the band's own. No other host was checked, and so no oxide or nitride.", "definitions": "Strain and stress are positive in tension. The conventional cell's a lies along x and its b in the plane of x and y, and tensors are listed as xx, yy, zz, yz, xz and xy. The elastic dipole is minus the formation energy's slope in the strain, with the atoms' chemical potentials fixed. The relaxation volume is that energy's slope in the pressure, where 1 Å³ is 6.24 meV/GPa. It's the crystal's change of volume at a fixed number of sites. An atom's listed neighbours are only its nearest, and may leave out bonds that are over about a tenth longer. A charged defect's values depend on where its electrons go, and have the Fermi level tied to the valence band's top unless they name the conduction band. Where a strain splits either edge, dipoles and slopes take its mean, while the series takes the highest valence state and the lowest conduction one. Under biaxial strain the crystal is a film on the named plane with a free face, and under uniaxial stress a bar along the named direction with free sides, both by linear elasticity. Slopes are for the printed orientation under each equivalent plane or direction. The series takes at each sign the one that lowers the energy most, as if the defect could turn. Each charge is oriented and turned by itself, so the difference of two charges' printed slopes needn't be a level's.", "notes": ["In HSE06's lowest form at the charge +1, the H that has 1 Te at 1.67 Å also has 1 Cd at 2.40 Å, at the bond's other end."], "host_crystal": {"space_group": "F-43m", "a_b_c_Å": {"HSE06": [6.564, 6.564, 6.564], "DD-r²SCAN": [6.542, 6.542, 6.542], "r²SCAN": [6.557, 6.557, 6.557]}, "volume_per_atom_Å3": {"HSE06": 35.35, "DD-r²SCAN": 34.99, "r²SCAN": 35.25}, "bulk_modulus_GPa": {"HSE06": 40, "DD-r²SCAN": 42, "r²SCAN": 40}, "elastic_constants_in_HSE06_GPa": {"C11": 52, "C12": 33, "C44": 20}, "band_gap_eV": {"HSE06": 1.5, "DD-r²SCAN": 1.83, "r²SCAN": 1.17}, "gap_under_pressure_meV_per_GPa": {"HSE06": 86.0, "DD-r²SCAN": 83.1, "r²SCAN": 79.6}, "dipole_to_add_per_unit_charge_for_the_conduction_band_in_HSE06_eV": [3.4, 3.4, 3.4, 0.0, 0.0, 0.0]}, "states": [{"charge": 1, "net_spin_μB": 0, "structure_in_HSE06": {"point_group_within_0.04_Å": "3m", "in_words": "One H lies between the sites, with 1 Te at 1.67 Å. The host's other largest moves are Cd by 0.76 Å and Te by 0.46 Å.", "nearest_atoms_Å": ["H 0.00 0.00 0.00", "Te 0.96 -0.96 0.96", "Cd -1.39 1.39 -1.39"]}, "Bader_charges_and_volumes_in_HSE06": "H -0.24 e and 10.1 Å³; the perfect host's Cd +0.63 e and 24.9 Å³; the perfect host's Te -0.63 e and 45.7 Å³", "elastic_dipole_eV": {"HSE06": [5.5, 5.5, 5.5, -0.5, 0.5, -0.5], "DD-r²SCAN": [5.6, 5.6, 5.6, -0.3, 0.3, -0.3], "r²SCAN": [5.4, 5.4, 5.4, -0.3, 0.3, -0.3]}, "relaxation_volume_Å3": {"HSE06": 22.4, "DD-r²SCAN": 21.4, "r²SCAN": 21.3}, "relaxation_volume_with_the_Fermi_level_at_the_conduction_band_Å3": {"HSE06": 36.2, "DD-r²SCAN": 34.7, "r²SCAN": 34.0}, "slopes_of_the_formation_energy": {"meV_per_%_of_biaxial_strain": {"(0 0 1), (0 1 0), (1 0 0)": {"HSE06": -39, "DD-r²SCAN": -37, "r²SCAN": -35}}, "meV_per_%_of_strain_under_uniaxial_stress": {"[1 1 0], [1 0 -1], [0 1 1]": {"HSE06": -15, "DD-r²SCAN": -15, "r²SCAN": -15}, "[1 -1 0], [0 1 -1], [1 0 1]": {"HSE06": -24, "DD-r²SCAN": -22, "r²SCAN": -20}}}}, {"charge": -1, "net_spin_μB": 0, "structure_in_HSE06": {"point_group_within_0.04_Å": "mm2", "in_words": "One H lies between the sites, with 2 Cd at 1.96 Å. One Cd has 1 H at 1.96 Å, 3 Te at 2.84 to 2.86 Å, 1 Te at 3.33 Å and 1 Cd at 3.35 Å, and lies 0.76 Å from a site of Cd, which in the perfect crystal has 4 neighbours at a mean 2.84 Å. The host's other largest moves are Cd by 0.76 Å.", "nearest_atoms_Å": ["Cd -0.59 -0.51 -0.59", "H 0.59 0.51 0.59", "Cd 1.78 -0.51 1.78", "Te 0.65 0.78 -2.80", "Te -2.80 0.78 0.65", "Te 0.59 -2.83 0.59", "Te -2.53 -2.40 -2.53"]}, "Bader_charges_and_volumes_in_HSE06": "H -0.46 e and 8.9 Å³; Cd +0.69 e and 22.7 Å³", "elastic_dipole_eV": {"HSE06": [-0.1, 0.3, -0.1, 0.0, -1.4, 0.0], "DD-r²SCAN": [-0.2, 0.1, -0.2, 0.0, -1.4, 0.0], "r²SCAN": [-0.3, 0.0, -0.3, 0.0, -1.4, 0.0]}, "relaxation_volume_Å3": {"HSE06": 0.3, "DD-r²SCAN": -0.4, "r²SCAN": -0.9}, "relaxation_volume_with_the_Fermi_level_at_the_conduction_band_Å3": {"HSE06": -13.5, "DD-r²SCAN": -13.7, "r²SCAN": -13.7}, "slopes_of_the_formation_energy": {"meV_per_%_of_biaxial_strain": {"(0 0 1), (1 0 0)": {"HSE06": -4, "DD-r²SCAN": -2, "r²SCAN": -1}, "(0 1 0)": {"HSE06": 6, "DD-r²SCAN": 6, "r²SCAN": 7}}, "meV_per_%_of_strain_under_uniaxial_stress": {"[1 1 0], [1 -1 0], [0 1 1], [0 1 -1]": {"HSE06": -2, "DD-r²SCAN": -1, "r²SCAN": -1}, "[1 0 -1]": {"HSE06": -11, "DD-r²SCAN": -11, "r²SCAN": -11}, "[1 0 1]": {"HSE06": 17, "DD-r²SCAN": 17, "r²SCAN": 18}}}}], "levels": [{"transition": "(+1/-1)", "above_the_valence_band_eV": {"HSE06": 1.35, "DD-r²SCAN": 1.37, "r²SCAN": 1.02}, "growth_of_its_distance_from_the_valence_band_meV_per_GPa": {"HSE06": -69, "DD-r²SCAN": -68, "r²SCAN": -69}, "growth_of_its_distance_from_the_conduction_band_meV_per_GPa": {"HSE06": 155, "DD-r²SCAN": 151, "r²SCAN": 149}}], "agreement_of_the_methods": "Each of the defect's volumes and slopes has 3 methods. Of the 11 that aren't close to zero, they differ on the sign of 1 (the volume of the charge -1), and their range is a median 5% of the largest size. They agree on the order of the charges' volumes.", "series_in_HSE06": {"hydrostatic_pressure": {"volume_change_%": [-1.5, 0.0, 1.5], "pressure_GPa": [0.61, 0.0, -0.57], "band_gap_eV": [1.553, 1.501, 1.45], "charge_+1": {"change_in_formation_energy_meV": [84, 0, -82], "the_same_at_the_conduction_band_meV": [135, 0, -133], "mean_distance_from_H_to_its_1_nearest_Te_Å": [1.664, 1.665, 1.665]}, "charge_-1": {"change_in_formation_energy_meV": [-2, 0, -4], "mean_distance_from_H_to_its_2_nearest_Cd_Å": [1.964, 1.962, 1.959]}, "(+1/-1)_above_the_valence_band_eV": [1.307, 1.35, 1.389]}, "biaxial_strain_on_(0 0 1)_unless_another_is_named": {"strain_%": [-2.0, -1.0, 0.0, 1.0, 2.0], "stress_GPa": [-0.88, -0.43, 0.0, 0.41, 0.79], "volume_change_per_unit_strain": 0.7, "band_gap_eV": [1.487, 1.497, 1.501, 1.428, 1.357], "rise_of_the_valence_top_beyond_its_mean_slope_meV": [56, 27, 0, 48, 92], "what_spin–orbit_coupling_would_add_to_that_rise_meV": [2, 1, 0, -23, -42], "charge_+1": {"change_in_formation_energy_meV": [122, 63, 0, 7, 6], "the_same_at_the_conduction_band_meV": [108, 59, 0, -66, -139], "mean_distance_from_H_to_its_1_nearest_Te_Å": [1.666, 1.665, 1.665, 1.665, 1.666]}, "charge_-1": {"plane": ["(0 1 0)", "(0 1 0)", null, "(0 0 1)", "(0 0 1)"], "change_in_formation_energy_meV": [-67, -32, 0, -52, -98], "mean_distance_from_H_to_its_2_nearest_Cd_Å": [1.955, 1.96, 1.962, 1.958, 1.954]}, "(+1/-1)_above_the_valence_band_eV": [1.256, 1.303, 1.35, 1.321, 1.299]}, "uniaxial_stress_along_[1 1 0]_unless_another_is_named": {"strain_%": [-1.0, 0.0, 1.0], "stress_GPa": [-0.42, 0.0, 0.41], "volume_change_per_unit_strain": 0.35, "band_gap_eV": [1.472, 1.501, 1.465], "rise_of_the_valence_top_beyond_its_mean_slope_meV": [40, 0, 24], "what_spin–orbit_coupling_would_add_to_that_rise_meV": [-18, 0, -5], "charge_+1": {"direction": ["[1 1 0]", null, "[1 -1 0]"], "change_in_formation_energy_meV": [54, 0, -2], "the_same_at_the_conduction_band_meV": [25, 0, -39], "mean_distance_from_H_to_its_1_nearest_Te_Å": [1.665, 1.665, 1.665]}, "charge_-1": {"direction": ["[1 0 1]", null, "[1 0 -1]"], "change_in_formation_energy_meV": [-58, 0, -35], "mean_distance_from_H_to_its_2_nearest_Cd_Å": [1.959, 1.962, 1.962]}, "(+1/-1)_above_the_valence_band_eV": [1.294, 1.35, 1.334]}}, "run_times": ["HSE06 relaxation and search for lower states of the perfect supercell, in the DFT code (256 atoms): 231 s on one H200.", "HSE06 relaxation and search for lower states, in the DFT code, 2 runs (257 atoms): 245 to 257 s each on one H200.", "HSE06 relaxations and searches for lower states under strain of the perfect supercell, in the DFT code, 7 runs (256 atoms): 427 to 849 s each on one H200.", "HSE06 relaxations and searches for lower states under strain, in the DFT code, 2 runs (257 atoms): 1,845 to 1,869 s each on one H200.", "DD-r²SCAN relaxation and search for lower states of the perfect supercell, in the DFT code (256 atoms): 334 s on one H200.", "DD-r²SCAN relaxation and search for lower states, in the DFT code, 2 runs (257 atoms): 359 to 376 s each on one H200.", "r²SCAN relaxation and search for lower states of the perfect supercell, in the DFT code (256 atoms): 602 s on 32 vCPUs (AMD EPYC).", "r²SCAN relaxation and search for lower states, in the DFT code, in which at least one calculation stopped for want of memory (257 atoms): 644 s on 32 vCPUs (Intel Xeon).", "r²SCAN relaxation and search for lower states, in the DFT code, 2 runs (257 atoms): 758 to 957 s each on 32 vCPUs (AMD EPYC, Intel Xeon)."]}